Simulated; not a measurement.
{"formula": "Ra3AlO5", "space_group": "I4/mcm", "property": "magnetic ground state among collinear orders", "method": {"name": "r²SCAN", "program": "dft", "known_error": "On oxides and halides that come out as metals without a U in our tests, it told rightly whether a magnet has a net moment or is an antiferromagnet in 25 of 44, and gave moments to 32 of 38 that have no magnetic order."}, "notes": ["The moments are spins alone, and a site's is that within a sphere whose radius is about 0.4 of its atom's shortest bond.", "A label such as O1 counts that element's sites, in the structure's order.", "The values with spin–orbit coupling rest on a further run, with no atom moved and the spins started along c. All the others leave it out.", "Nearly all the compounds of Ra from which the hull is built are copies of like elements' compounds, so a missing competing phase is likelier than usual.", "r²SCAN can give a metal moments that are too large, or that the real one lacks, and can choose the wrong order."], "caution": "Some of these results are doubtful; see the notes after them.", "structure": {"cell": {"a": 7.445, "c": 11.885}, "sites": [["Ra", "4a", 0, 0, 0.25], ["Ra", "8h", 0.1779, 0.6779, 0], ["Al", "4b", 0, 0.5, 0.25], ["O", "4c", 0, 0, 0], ["O", "16l", 0.1314, 0.6314, 0.343]], "relaxed_in": "r²SCAN", "starting_structure": "a guess, made by putting other elements into another crystal's structure, with its cell estimated from like compounds, by learned potentials and a fit to DFT's volumes"}, "values": {"magnetic_order": "ferromagnetic", "kind_of_order_is_decided_in_this_method": true, "net_moment_μB_per_formula_unit": 1.0, "magnetisation_T": 0.071, "site_moments_μB": {"O1": 0.42, "O2": 0.12}, "spin_polarisation_at_fermi_level_percent": -100, "whole_band_gap_of_the_insulating_spin_eV": 5.0, "with_spin_orbit": {"sizes_of_spin_moments_μB": {"O": {"from": 0.12, "to": 0.42}}, "net_spin_moment_μB_per_formula_unit": 0.97}, "without_it_on_the_same_k_points": {"sizes_of_spin_moments_μB": {"O": {"from": 0.12, "to": 0.42}}, "net_spin_moment_μB_per_formula_unit": 1.0}, "list_of_orders": [{"order": "parallel spins", "energy_meV_per_magnetic_atom": 0}, {"order": "spins opposed in none of the O1–O1 pairs at 5.26 Å and half at 5.94 Å", "energy_meV_per_magnetic_atom": 20}, {"order": "spins opposed in none of the O1–O1 pairs at 5.26 Å and all at 5.94 Å", "energy_meV_per_magnetic_atom": 45}, {"order": "spins opposed in half of the O1–O1 pairs at 5.26 Å and half at 5.94 Å (0.3 μB on O)", "energy_meV_per_magnetic_atom": 55}]}, "ground_state": {"method": "r²SCAN", "program": "dft", "energy_above_hull_meV_per_atom": 48}, "notes_on_the_results": {"notes": ["By their coarse meshes of k-points, the list's energies can be several meV off.", "The polarisation is averaged over about 0.1 eV, and is negative since it favours the minority spin.", "This is the lowest state found from nine collinear starts. The list's distances and energies, per magnetic atom, are from rougher runs with fewer k-points, on the structure relaxed from parallel spins. With the full k-points, and relaxed only where that promised a gain, the best other state of short period (spins opposed in none of the pairs at 5.26 Å and all at 5.94 Å) lies 43 meV per magnetic atom higher. An order that turns over less often, as with two layers up and two down, or unevenly, as with one spin in four, lies closer to parallel spins, at +15.9 meV per magnetic atom with the full k-points, but isn't counted as the best other state. The list leaves out further states, from +66 up. The atoms that count as magnetic here are 1/5 of the O.", "It is a half-metal, with its gap in the majority spin. The crystal's carriers and moments are those of holes in its anions' p bands. A functional without exact exchange spreads such holes too far, and so can a hybrid on the same symmetric structure. A real crystal would probably trap them, on single anions or in bonds between two, and not be a magnetic metal."]}}